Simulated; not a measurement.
{"series": "Wet etching by OH⁻ with N(CH₃)₄⁺, with 3 further water molecules: M(OH)₂ with two M′H₃ groups, one of which leaves", "what_changes": "the elements M and M′", "about": "These values are gathered from the members' own records, and the series may have further members that aren't given here. A pair of members is compared in the methods that have both. The methods disagree on it if two put it in opposite orders, each by more than any stated margin, and it's otherwise too close to tell if one is within that margin. Signs are counted likewise. A percentage is null where the mean size is within the margin. Agreement between methods doesn't show that they're right.", "quantities": [{"quantity": "the free-energy barrier at 25 °C, in kJ/mol, as the largest rise from the separate reactants, their complex or an intermediate", "methods_and_checks": ["Each cluster is a free molecule, whose name gives the bond that breaks after a dash, or as atoms 1 and 2 of its SMILES, and one step's rate isn't a film's etch rate. The functionals' values are def2-TZVPD single points by PySCF 2.15.1, in SMD water unless another continuum is named, on B3LYP-D4's structures, which a learned potential proposed, and with B3LYP-D4's vibrations. Any CCSD(T) is Psi4 1.11's DLPNO, with MP2's correction to the basis limit and ωB97M-V's solvation. The separate reactants are the cluster alone, and the etchant with its waters, each at 1 mol/L but for water, which is pure. Every method's barrier is along the path whose top is the lowest found by ωB97M-V, though it may start from a minimum beside that path, and every method's highest free energy is on that same path, which needn't be the lowest by the other methods. These calculations missed their check against measurements. ωB97M-V's barriers are 13 kJ/mol (17%) off on average for molecules in water, and order 49 of 53 clearly different pairs rightly, but its differences are about as far off as the measured ones are large. Against films' etch rates it's 27 kJ/mol (30%) off for Si, Ge and their compounds, and 44 (54%) too low for metals' oxides. It orders only 24 of 35 clear pairs of films rightly, and wrongly makes nitride faster than silica in dilute HF, and Ge slower than Si in H₂O₂.", "Water's own path also runs in such a bath, so a barrier above water's doesn't mean that this etchant slows the step.", "The etchant's parts start together, and the cost of bringing them together from a dilute bath is left out."], "members": [{"member": "Si(SiH₃)(OH)₂–SiH₃", "note": "Associative. Its zero leaves out the coming together of C₄H₁₂N⁺ and OH⁻ from a dilute bath, whose free energy is +6 kJ/mol by ωB97M-V at 1 mol/L, from three waters round each.", "ωB97M-V": 52.8, "PBE0-D3(BJ)": 59.9, "r²SCAN-D4": 57.8, "LC-ωPBE-D3(BJ)": 56.8, "ωB97M-V in C-PCM": 52.0}, {"member": "Si(GeH₃)(OH)₂–GeH₃", "note": "Associative. Its zero leaves out the coming together of C₄H₁₂N⁺ and OH⁻ from a dilute bath, whose free energy is +6 kJ/mol by ωB97M-V at 1 mol/L, from three waters round each.", "ωB97M-V": 50.4, "PBE0-D3(BJ)": 57.3, "r²SCAN-D4": 52.5, "LC-ωPBE-D3(BJ)": 54.4, "ωB97M-V in C-PCM": 53.4}, {"member": "Ge(SiH₃)(OH)₂–SiH₃", "note": "Associative. Its zero leaves out the coming together of C₄H₁₂N⁺ and OH⁻ from a dilute bath, whose free energy is +6 kJ/mol by ωB97M-V at 1 mol/L, from three waters round each.", "ωB97M-V": 68.1, "PBE0-D3(BJ)": 67.3, "r²SCAN-D4": 72.6, "LC-ωPBE-D3(BJ)": 78.8, "ωB97M-V in C-PCM": 62.0}, {"member": "Ge(GeH₃)(OH)₂–GeH₃", "note": "Associative. Its zero leaves out the coming together of C₄H₁₂N⁺ and OH⁻ from a dilute bath, whose free energy is +6 kJ/mol by ωB97M-V at 1 mol/L, from three waters round each.", "ωB97M-V": 63.0, "PBE0-D3(BJ)": 61.4, "r²SCAN-D4": 56.2, "LC-ωPBE-D3(BJ)": 71.6, "ωB97M-V in C-PCM": 48.6}], "agreement": {"margin": 4.0, "all methods": {"on_each_member's_sign": {"agree": 4, "disagree": 0}, "on_each_pair's_order": {"agree": 3, "disagree": 1, "too_close_to_tell": 2}}, "PBE0-D3(BJ) against ωB97M-V": {"on_each_member's_sign": {"agree": 4, "disagree": 0}, "on_each_pair's_order": {"agree": 4, "disagree": 0, "too_close_to_tell": 2}, "mean_difference": 2.9, "mean_absolute_difference_as_percent_of_the_mean_size": 7.0, "mean_absolute_difference_in_changes_between_members_as_percent_of_their_mean_size": 53.4}, "r²SCAN-D4 against ωB97M-V": {"on_each_member's_sign": {"agree": 4, "disagree": 0}, "on_each_pair's_order": {"agree": 3, "disagree": 0, "too_close_to_tell": 3}, "mean_difference": 1.2, "mean_absolute_difference_as_percent_of_the_mean_size": 7.9, "mean_absolute_difference_in_changes_between_members_as_percent_of_their_mean_size": 59.7}, "LC-ωPBE-D3(BJ) against ωB97M-V": {"on_each_member's_sign": {"agree": 4, "disagree": 0}, "on_each_pair's_order": {"agree": 5, "disagree": 0, "too_close_to_tell": 1}, "mean_difference": 6.82, "mean_absolute_difference_as_percent_of_the_mean_size": 11.7, "mean_absolute_difference_in_changes_between_members_as_percent_of_their_mean_size": 39.0}, "ωB97M-V in C-PCM against ωB97M-V": {"on_each_member's_sign": {"agree": 4, "disagree": 0}, "on_each_pair's_order": {"agree": 3, "disagree": 1, "too_close_to_tell": 2}, "mean_difference": -4.57, "mean_absolute_difference_as_percent_of_the_mean_size": 10.4, "mean_absolute_difference_in_changes_between_members_as_percent_of_their_mean_size": 90.8}}}, {"quantity": "the path's highest free energy above the separate reactants at 25 °C, in kJ/mol", "methods_and_checks": ["Each cluster is a free molecule, whose name gives the bond that breaks after a dash, or as atoms 1 and 2 of its SMILES, and one step's rate isn't a film's etch rate. The functionals' values are def2-TZVPD single points by PySCF 2.15.1, in SMD water unless another continuum is named, on B3LYP-D4's structures, which a learned potential proposed, and with B3LYP-D4's vibrations. Any CCSD(T) is Psi4 1.11's DLPNO, with MP2's correction to the basis limit and ωB97M-V's solvation. The separate reactants are the cluster alone, and the etchant with its waters, each at 1 mol/L but for water, which is pure. Every method's barrier is along the path whose top is the lowest found by ωB97M-V, though it may start from a minimum beside that path, and every method's highest free energy is on that same path, which needn't be the lowest by the other methods. These calculations missed their check against measurements. ωB97M-V's barriers are 13 kJ/mol (17%) off on average for molecules in water, and order 49 of 53 clearly different pairs rightly, but its differences are about as far off as the measured ones are large. Against films' etch rates it's 27 kJ/mol (30%) off for Si, Ge and their compounds, and 44 (54%) too low for metals' oxides. It orders only 24 of 35 clear pairs of films rightly, and wrongly makes nitride faster than silica in dilute HF, and Ge slower than Si in H₂O₂.", "Water's own path also runs in such a bath, so a barrier above water's doesn't mean that this etchant slows the step.", "The etchant's parts start together, and the cost of bringing them together from a dilute bath is left out."], "members": [{"member": "Si(SiH₃)(OH)₂–SiH₃", "ωB97M-V": 26.5, "PBE0-D3(BJ)": 31.8, "r²SCAN-D4": 27.1, "LC-ωPBE-D3(BJ)": 33.7, "ωB97M-V in C-PCM": 16.7}, {"member": "Si(GeH₃)(OH)₂–GeH₃", "ωB97M-V": 29.2, "PBE0-D3(BJ)": 33.2, "r²SCAN-D4": 26.0, "LC-ωPBE-D3(BJ)": 37.4, "ωB97M-V in C-PCM": 16.8}, {"member": "Ge(SiH₃)(OH)₂–SiH₃", "ωB97M-V": 67.5, "PBE0-D3(BJ)": 64.9, "r²SCAN-D4": 66.1, "LC-ωPBE-D3(BJ)": 78.7, "ωB97M-V in C-PCM": 58.0}, {"member": "Ge(GeH₃)(OH)₂–GeH₃", "ωB97M-V": 63.0, "PBE0-D3(BJ)": 60.9, "r²SCAN-D4": 51.6, "LC-ωPBE-D3(BJ)": 71.6, "ωB97M-V in C-PCM": 44.8}], "agreement": {"margin": 4.0, "all methods": {"on_each_member's_sign": {"agree": 4, "disagree": 0}, "on_each_pair's_order": {"agree": 4, "disagree": 0, "too_close_to_tell": 2}}, "PBE0-D3(BJ) against ωB97M-V": {"on_each_member's_sign": {"agree": 4, "disagree": 0}, "on_each_pair's_order": {"agree": 4, "disagree": 0, "too_close_to_tell": 2}, "mean_difference": 1.15, "mean_absolute_difference_as_percent_of_the_mean_size": 7.5, "mean_absolute_difference_in_changes_between_members_as_percent_of_their_mean_size": 19.0}, "r²SCAN-D4 against ωB97M-V": {"on_each_member's_sign": {"agree": 4, "disagree": 0}, "on_each_pair's_order": {"agree": 5, "disagree": 0, "too_close_to_tell": 1}, "mean_difference": -3.85, "mean_absolute_difference_as_percent_of_the_mean_size": 8.9, "mean_absolute_difference_in_changes_between_members_as_percent_of_their_mean_size": 24.1}, "LC-ωPBE-D3(BJ) against ωB97M-V": {"on_each_member's_sign": {"agree": 4, "disagree": 0}, "on_each_pair's_order": {"agree": 5, "disagree": 0, "too_close_to_tell": 1}, "mean_difference": 8.8, "mean_absolute_difference_as_percent_of_the_mean_size": 18.9, "mean_absolute_difference_in_changes_between_members_as_percent_of_their_mean_size": 7.9}, "ωB97M-V in C-PCM against ωB97M-V": {"on_each_member's_sign": {"agree": 4, "disagree": 0}, "on_each_pair's_order": {"agree": 5, "disagree": 0, "too_close_to_tell": 1}, "mean_difference": -12.5, "mean_absolute_difference_as_percent_of_the_mean_size": 26.8, "mean_absolute_difference_in_changes_between_members_as_percent_of_their_mean_size": 18.3}}}]}